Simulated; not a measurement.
{"material": "I4/mmm MoSi₂(001) on F-43m AlSb(110)", "family": "metals on semiconductors and insulators", "design": {"substrate": "AlSb", "film": "MoSi2", "fit": 1}, "method": "One abrupt interface between two stoichiometric slabs in vacuum, at 0 K, with the film strained to the substrate. Indices are on the axes of each space group's standard setting. Each crystal was relaxed beforehand in r²SCAN+rVV10 in VASP. The learned potential PET-MAD ranked its faces and endings, and with D3 chose the arrangement, and but for magnetic metals and some other magnets set the film's thinning and inner displacements and each slab's far face, which DFT holds as they are. r²SCAN+rVV10 in our DFT code (PAW, 480 eV, dipole correction) relaxed up to 6 Å on each side of the interface, and the same atoms of each slab alone, for up to three pairs of endings. The values are those of the pair with the highest work of separation less the cost of its two cuts, which is the potential's less what the bare slabs gain in DFT. Band edges are those of the unstrained bulk crystals in HSE06, plus any spin–orbit shift from r²SCAN in VASP, lined up by the atoms' potentials in each slab's middle, and followed to the interface along any field there.", "check_against_measurements": {"summary": "The barriers were compared with published measurements on 249 pairs, whatever face was measured and with a pair's two barriers related by its measured gap, and were 0.45 eV off for electrons and 0.53 for holes (root mean square), with the largest misses on wide gaps. Their differences between two substrates under one metal beat predicting none, though for electrons only narrowly without the gaps of over 5 eV, but those between two metals on one substrate didn't: they were 0.44 eV off against 0.38, though 70% of those measured at 0.2 eV or more had the right sign. The works were compared with those of 62 pairs, mostly from liquid drops on ceramics or glass and then raised by 28% (the median by which the solid metals' calculated surface energies exceed their liquids' measured surface tensions), and were 0.76 J/m² too high on average, most of all on nitrides, SiC and diamond, and their differences were worse than predicting none (1.04 against 0.54 J/m²). The dipole is unchecked. Where two metals' barriers were calculated to differ by 0.65 eV or more, the measured difference was typically a third of that, so a ranking of metals is the calculation's, and may not hold in real contacts. The 25 electron barriers that were calculated at 0.6 eV or less, with 1.5 eV or more for holes, were 0.5 eV too low on average. About a fifth of the library was added after this comparison: most of its magnets, ordered alloys and semimetals, every crystal of over 24 atoms, and those with Pr, Nd or a noble gas. Eleven electron barriers with those metals, seven of them Cr's, were then 0.77 eV off, or 0.43 without Cr on BN, which was 2.2 eV too low. Three more were stopped unfinished.", "properties": {"electron barrier": {"bar": "missed, with an error in a change of substrate of 0.63 eV, against a bar of 0.40 and 1.31 for predicting no change", "least_change_taken_as_resolved": "0.65 eV"}, "hole barrier": {"bar": "missed, with an error in a change of substrate of 0.80 eV, against a bar of 0.40 and 1.71 for predicting no change", "least_change_taken_as_resolved": "0.8 eV"}}, "failed": {"a barrier's change between two metals on one substrate": "an error of 0.44 eV, against a bar of 0.40 and 0.38 for predicting no change", "work of separation": "an error in a change of 1.04 J/m², against a bar of 0.45 and 0.54 for predicting no change"}}, "known_limit": "Against measurements of liquid metals on crystals with a gap, this method's works of separation did worse than predicting no change. They are those of ideal, clean faces, and can be many times the measured ones, above all on diamond, SiC and nitrides. Our DFT code often warns that a k-mesh, which is shifted off Γ, lacks the crystal's symmetry. For 107 bulk crystals with that warning, the HSE06 gaps were within 0.1 eV of VASP's. Its effect on the slabs is untested.", "warnings": ["Nothing tests how far the two crystals would react in time, or whether this interface could be grown. Other faces, endings or oxygen contents can give very different values."], "substrate": {"formula": "AlSb", "space_group": "F-43m", "lattice_lengths_A": [6.165, 6.165, 6.165], "face": "(110)", "cells_in_the_ending": 1, "outer_planes_before_relaxing": "AlSb, AlSb at 2.2 Å", "on_the_relaxed_bare_face": "each element's outermost atom lies at a depth of 0.0 Å for Sb and 0.8 Å for Al", "hse06_gap_eV": 1.55, "r2scan_rvv10_gap_without_spin_orbit_coupling_eV": 1.45, "spin_orbit_coupling_included": true, "bare_ionisation_energy_eV": 5.07, "bare_electron_affinity_eV": 3.51}, "film": {"formula": "MoSi2", "space_group": "I4/mmm", "lattice_lengths_A": [3.198, 3.198, 7.817], "face": "(001)", "cells_in_the_ending": 1, "outer_planes_before_relaxing": "Si, Mo at 1.3 Å, Si at 2.6 Å", "on_the_relaxed_bare_face": "each element's outermost atom lies at a depth of 0.0 Å for Si and 1.2 Å for Mo", "note": "The lattice lengths are the unstrained crystal's, and the bare levels the strained film's.", "bare_work_function_eV": 4.61}, "fit": "8 cells of MoSi₂(001) on 3 of AlSb(110), with [100] along [001], in 80.6 Å² and 138 atoms; the film is strained by +2.2% and −3.6% in the plane and +0.7% along its normal", "values": {"electron_barrier_eV": 1.18, "hole_barrier_eV": 0.37, "work_of_separation_J_per_m2": 1.37, "shortest_distance_across_A": 2.46, "interface_dipole_eV": -0.09}, "standard_errors": {}, "definitions": {"electron_barrier_eV": "The substrate's conduction edge less the Fermi level.", "hole_barrier_eV": "The Fermi level less the substrate's valence edge.", "work_of_separation_J_per_m2": "The energy to part the interface into two relaxed slabs, with the film still strained.", "shortest_distance_across_A": "The shortest distance between an atom of the substrate and one of the film.", "interface_dipole_eV": "How far joining raises the film's levels against the substrate's, from where a common vacuum level puts them."}, "search": ["the learned potential PET-MAD, with D3's dispersion, relaxed 32 placings, and has a work of separation of 1.27 J/m² for this one", "AlSb ends, before relaxing and in one cell of its face, in AlSb, AlSb at 2.2 Å", "MoSi₂ ends, before relaxing and in one cell of its face, in Si, Mo at 1.3 Å, Si at 2.6 Å"], "other_endings": [], "bonding": "shortest distance across 2.46 Å (Si–Al, the film's atom first); contacts within 1.17 times their covalent radii and 0.7 Å of both atoms' shortest: Si–Al 5.0 per nm² at 2.46–2.62 Å, Si–Sb 3.7 per nm² at 2.59–2.75 Å", "structure": {"cell_A": [[0.0, 6.165, 0.0], [-13.078, 0.0, 0.0], [0.0, 0.0, 48.0]], "symbols": "Al Sb Al Sb Al Sb Al Sb Al Sb Al Sb Al Sb Al Sb Al Sb Al Sb Al Sb Al Sb Al Sb Al Sb Al Sb Al Sb Al Sb Al Sb Al Sb Al Sb Al Sb Al Sb Al Sb Al Sb Al Sb Al Sb Al Sb Al Sb Al Sb Al Sb Al Sb Al Sb Al Sb Si Mo Si Si Mo Si Si Mo Si Si Mo Si Si Mo Si Si Mo Si Si Mo Si Si Mo Si Si Mo Si Si Mo Si Si Mo Si Si Mo Si Si Mo Si Si Mo Si Si Mo Si Si Mo Si Si Mo Si Si Mo Si Si Mo Si Si Mo Si Si Mo Si Si Mo Si Si Mo Si Si Mo Si", "substrate_atoms": 66, "positions_from_the_learned_potential_A": [[-8.73, 0.49, 7.56], [-6.54, 1.73, 6.75], [-6.54, 3.06, 9.08], [-8.72, 4.61, 9.22], [-8.72, 0.02, 11.38], [-6.54, 1.57, 11.33], [-6.54, 3.08, 13.54], [-8.72, 4.62, 13.54], [-8.72, 0.0, 15.72], [-6.54, 1.54, 15.72], [-6.54, 3.08, 17.9], [-8.72, 4.62, 17.9], [-8.72, 0.0, 20.08], [-6.54, 1.54, 20.08], [-6.54, 3.08, 22.26], [-8.72, 4.62, 22.26], [-8.75, 6.12, 24.48], [-6.56, 1.48, 24.36], [-6.58, 3.05, 26.48], [-8.7, 4.58, 26.69], [-8.6, 5.9, 29.06], [-6.53, 1.37, 28.51], [-4.37, 0.49, 7.56], [-2.18, 1.73, 6.75], [-2.18, 3.06, 9.08], [-4.36, 4.61, 9.22], [-4.36, 0.02, 11.38], [-2.18, 1.57, 11.33], [-2.18, 3.08, 13.54], [-4.36, 4.62, 13.54], [-4.36, 0.0, 15.72], [-2.18, 1.54, 15.72], [-2.18, 3.08, 17.9], [-4.36, 4.62, 17.9], [-4.36, 0.0, 20.08], [-2.18, 1.54, 20.08], [-2.18, 3.08, 22.26], [-4.36, 4.62, 22.26], [-4.35, 0.01, 24.42], [-2.15, 1.53, 24.42], [-2.19, 3.18, 26.51], [-4.41, 4.57, 26.54], [-4.33, 5.99, 28.78], [-2.34, 1.57, 28.6], [-0.01, 0.49, 7.56], [-10.9, 1.73, 6.75], [-10.9, 3.06, 9.08], [-13.08, 4.61, 9.22], [-0.0, 0.02, 11.38], [-10.9, 1.57, 11.33], [-10.9, 3.08, 13.54], [-13.08, 4.62, 13.54], [0.0, 0.0, 15.72], [-10.9, 1.54, 15.72], [-10.9, 3.08, 17.9], [0.0, 4.62, 17.9], [-13.08, 0.0, 20.08], [-10.9, 1.54, 20.08], [-10.9, 3.08, 22.26], [-13.08, 4.62, 22.26], [-13.06, 6.14, 24.46], [-10.9, 1.55, 24.43], [-10.9, 3.14, 26.58], [-0.0, 4.69, 26.7], [-0.03, 0.17, 28.88], [-10.71, 1.4, 28.56], [-6.78, 5.11, 41.25], [-8.41, 3.57, 39.99], [-6.78, 5.11, 38.74], [-5.14, 0.49, 37.43], [-6.78, 5.11, 36.15], [-8.41, 3.57, 34.85], [-6.77, 5.11, 33.53], [-8.41, 3.55, 32.3], [-6.79, 5.08, 30.96], [-3.51, 5.11, 41.25], [-5.14, 3.57, 39.99], [-3.51, 5.11, 38.74], [-1.87, 0.49, 37.43], [-3.51, 5.11, 36.15], [-5.15, 3.57, 34.85], [-3.52, 5.11, 33.54], [-5.14, 3.56, 32.28], [-3.5, 5.08, 30.95], [-0.24, 5.11, 41.25], [-1.87, 3.57, 39.99], [-0.24, 5.11, 38.74], [-11.68, 0.49, 37.43], [-0.24, 5.11, 36.15], [-1.88, 3.58, 34.86], [-0.23, 5.12, 33.56], [-1.87, 3.59, 32.31], [-0.25, 5.07, 30.97], [-10.05, 5.11, 41.25], [-11.68, 3.57, 39.99], [-10.05, 5.11, 38.74], [-8.41, 0.49, 37.43], [-10.05, 5.11, 36.15], [-11.68, 3.57, 34.86], [-10.04, 5.11, 33.54], [-11.68, 3.58, 32.3], [-10.05, 5.06, 30.98], [-6.78, 2.03, 41.25], [-8.41, 0.49, 39.99], [-6.78, 2.03, 38.74], [-5.14, 3.57, 37.43], [-6.78, 2.03, 36.15], [-8.41, 0.48, 34.85], [-6.78, 2.02, 33.55], [-8.42, 0.48, 32.28], [-6.78, 2.06, 31.0], [-3.51, 2.03, 41.25], [-5.14, 0.49, 39.99], [-3.51, 2.03, 38.74], [-1.87, 3.57, 37.43], [-3.51, 2.03, 36.15], [-5.15, 0.49, 34.85], [-3.51, 2.03, 33.56], [-5.14, 0.49, 32.27], [-3.44, 2.06, 31.0], [-0.24, 2.03, 41.25], [-1.87, 0.49, 39.99], [-0.24, 2.03, 38.74], [-11.68, 3.57, 37.43], [-0.24, 2.03, 36.15], [-1.88, 0.49, 34.87], [-0.24, 2.03, 33.58], [-1.88, 0.49, 32.34], [-0.26, 2.04, 31.07], [-10.05, 2.03, 41.25], [-11.68, 0.49, 39.99], [-10.05, 2.03, 38.74], [-8.41, 3.57, 37.43], [-10.05, 2.03, 36.15], [-11.68, 0.49, 34.86], [-10.04, 2.02, 33.56], [-11.68, 0.49, 32.31], [-10.07, 2.06, 31.0]], "relaxed_positions_A": [[-8.73, 0.49, 7.56], [-6.54, 1.73, 6.75], [-6.54, 3.06, 9.08], [-8.72, 4.61, 9.22], [-8.72, 0.02, 11.38], [-6.54, 1.57, 11.33], [-6.54, 3.08, 13.54], [-8.72, 4.62, 13.54], [-8.72, 0.0, 15.72], [-6.54, 1.54, 15.72], [-6.54, 3.08, 17.9], [-8.72, 4.62, 17.9], [-8.72, 0.0, 20.08], [-6.54, 1.54, 20.08], [-6.54, 3.08, 22.26], [-8.72, 4.62, 22.26], [-8.68, 6.15, 24.45], [-6.51, 1.51, 24.4], [-6.48, 3.07, 26.55], [-8.64, 4.57, 26.61], [-8.53, 5.76, 29.01], [-6.46, 1.38, 28.6], [-4.37, 0.49, 7.56], [-2.18, 1.73, 6.75], [-2.18, 3.06, 9.08], [-4.36, 4.61, 9.22], [-4.36, 0.02, 11.38], [-2.18, 1.57, 11.33], [-2.18, 3.08, 13.54], [-4.36, 4.62, 13.54], [-4.36, 0.0, 15.72], [-2.18, 1.54, 15.72], [-2.18, 3.08, 17.9], [-4.36, 4.62, 17.9], [-4.36, 0.0, 20.08], [-2.18, 1.54, 20.08], [-2.18, 3.08, 22.26], [-4.36, 4.62, 22.26], [-4.32, 0.01, 24.41], [-2.13, 1.52, 24.41], [-2.11, 3.14, 26.52], [-4.31, 4.6, 26.55], [-4.17, 6.02, 28.78], [-2.1, 1.64, 28.72], [-0.01, 0.49, 7.56], [-10.9, 1.73, 6.75], [-10.9, 3.06, 9.08], [-13.08, 4.61, 9.22], [-0.0, 0.02, 11.38], [-10.9, 1.57, 11.33], [-10.9, 3.08, 13.54], [-13.08, 4.62, 13.54], [0.0, 0.0, 15.72], [-10.9, 1.54, 15.72], [-10.9, 3.08, 17.9], [0.0, 4.62, 17.9], [-13.08, 0.0, 20.08], [-10.9, 1.54, 20.08], [-10.9, 3.08, 22.26], [-13.08, 4.62, 22.26], [-13.02, 6.17, 24.41], [-10.85, 1.54, 24.43], [-10.83, 3.09, 26.59], [0.08, 4.63, 26.59], [0.08, -0.06, 28.82], [-10.66, 1.37, 28.61], [-6.85, 5.14, 41.38], [-8.49, 3.6, 40.12], [-6.85, 5.14, 38.87], [-5.22, 0.52, 37.56], [-6.85, 5.14, 36.29], [-8.49, 3.6, 34.97], [-6.84, 5.13, 33.61], [-8.49, 3.54, 32.43], [-6.98, 5.0, 30.98], [-3.58, 5.14, 41.38], [-5.22, 3.6, 40.12], [-3.58, 5.14, 38.87], [-1.95, 0.52, 37.56], [-3.58, 5.14, 36.29], [-5.22, 3.6, 34.96], [-3.6, 5.15, 33.66], [-5.19, 3.58, 32.37], [-3.6, 5.12, 31.02], [-0.31, 5.14, 41.38], [-1.95, 3.6, 40.12], [-0.31, 5.14, 38.87], [-11.76, 0.52, 37.56], [-0.31, 5.14, 36.29], [-1.95, 3.61, 34.98], [-0.3, 5.16, 33.66], [-1.95, 3.66, 32.43], [-0.34, 5.11, 31.02], [-10.12, 5.14, 41.38], [-11.76, 3.6, 40.12], [-10.12, 5.14, 38.87], [-8.49, 0.52, 37.56], [-10.12, 5.14, 36.29], [-11.75, 3.6, 34.96], [-10.13, 5.14, 33.62], [-11.76, 3.61, 32.37], [-9.98, 5.05, 31.0], [-6.85, 2.06, 41.38], [-8.49, 0.52, 40.12], [-6.85, 2.06, 38.87], [-5.22, 3.6, 37.56], [-6.85, 2.06, 36.29], [-8.49, 0.5, 34.96], [-6.84, 2.03, 33.66], [-8.49, 0.52, 32.38], [-6.84, 2.12, 31.06], [-3.58, 2.06, 41.38], [-5.22, 0.52, 40.12], [-3.58, 2.06, 38.87], [-1.95, 3.6, 37.56], [-3.58, 2.06, 36.29], [-5.22, 0.51, 34.96], [-3.59, 2.06, 33.66], [-5.21, 0.53, 32.37], [-3.42, 2.09, 31.09], [-0.31, 2.06, 41.38], [-1.95, 0.52, 40.12], [-0.31, 2.06, 38.87], [-11.76, 3.6, 37.56], [-0.31, 2.06, 36.29], [-1.95, 0.52, 34.98], [-0.31, 2.07, 33.66], [-1.96, 0.51, 32.46], [-0.46, 2.11, 31.11], [-10.12, 2.06, 41.38], [-11.76, 0.52, 40.12], [-10.12, 2.06, 38.87], [-8.49, 3.6, 37.56], [-10.12, 2.06, 36.29], [-11.76, 0.52, 34.96], [-10.13, 2.03, 33.66], [-11.78, 0.53, 32.35], [-10.15, 2.1, 31.06]], "largest_force_eV_per_A": 0.061}, "run_times": ["structure search with the learned potential PET-MAD and D3 (138 atoms): 204 s on 16 vCPUs (AMD EPYC).", "r²SCAN+rVV10 potentials and edges of a bulk crystal in our DFT code (2 atoms): 8 s on 16 vCPUs (AMD EPYC).", "HSE06 band edges of a bulk crystal in our DFT code (2 atoms): 15 s on 16 vCPUs (AMD EPYC).", "r²SCAN+rVV10 relaxation of a slab in our DFT code, 3 runs (66 to 138 atoms): 66 to 507 s each on 16 vCPUs (AMD EPYC, Intel Xeon).", "r²SCAN+rVV10 single point of a slab in our DFT code, 3 runs (66 to 138 atoms): 29 to 363 s each on 16 vCPUs (AMD EPYC, Intel Xeon)."]}